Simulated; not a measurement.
{"formula": "GeAsTe3", "space_group": "P-31m", "property": "phonon spectrum", "method": {"name": "harmonic phonons by finite displacements in r²SCAN+rVV10", "program": "The DFT code for the forces and phonopy 4.13 for the interpolation, with our own scripts for the force constants and sums", "known_error": "In our tests of r²SCAN on insulators without moments, the highest optical frequency at Γ, without any longitudinal shift, was typically 1.3% from the measured one (91 crystals) and the entropy at 298 K 1.2% (62), with nine in ten within about 6 and 4%, but one soft polar mode was 30% too low."}, "notes": ["The force constants are from frozen waves at 4 distinct wavevectors, on a superlattice that is at least 14 Å across.", "The LO–TO splitting is from Born charges and ε∞ found by perturbation theory with r²SCAN.", "The sums over the modes are given whether or not the crystal survives to each temperature, and leave out anharmonicity and thermal expansion.", "An instability between the calculated wavevectors could be missed, as could a weak one to a uniform strain.", "The Debye temperature is that of a Debye spectrum with the same mean frequency, and can lie far from the usual one, which rests on the sound waves.", "The dispersion's lines are in the reciprocal axes of the conventional cell, and run from Γ up to the wave that doubles the primitive cell. A point with * is interpolated, which is least sure for the lowest branches, and can make a real mode imaginary. At ζ = 0 the longitudinal modes have their shift for that direction.", "The values leave out spin–orbit coupling."], "caution": "The crystal's structure or ground state is in some doubt; see the notes after the results.", "structure": {"cell": {"a": 7.033, "c": 7.112}, "sites": [["Ge", "2e", 0, 0, 0.1668], ["As", "2c", "1/3", "2/3", 0], ["Te", "6k", 0.355, 0, 0.2624]], "relaxed_in": "r²SCAN+rVV10", "starting_structure": "a guess, made by putting other elements into another crystal's structure, and relaxing or resizing it with learned potentials"}, "values": {"has_imaginary_modes": false, "highest_frequency_cm-1": 300, "optical_frequencies_at_gamma_cm-1": [24, 48, 52, 52, 58, 58, 59, 77, 77, 83, 83, 96, 103, 103, 108, 111, 111, 113, 113, 136, 139, 193, 224, 224, 229, 229, 300], "frequencies_at_zone_boundary_cm-1": {"A": [17, 17, 34, 46, 61, 64, 70, 70, 72, 72, 77, 77, 88, 88, 93, 100, 100, 104, 117, 117, 126, 126, 133, 146, 200, 224, 224, 229, 229, 299], "M": [30, 35, 44, 44, 54, 58, 63, 64, 65, 66, 82, 83, 83, 94, 96, 101, 103, 104, 109, 117, 124, 133, 141, 153, 173, 225, 227, 234, 236, 298], "L": [31, 42, 43, 45, 45, 52, 57, 58, 61, 71, 72, 78, 86, 96, 98, 99, 103, 104, 111, 115, 133, 134, 134, 138, 175, 226, 228, 234, 234, 299]}, "dispersion_cm-1": {"(ζ, 0, 0)": {"ζ = 0": [0, 0, 0, 24, 48, 52, 58, 58, 59, 68, 77, 77, 83, 96, 97, 103, 103, 108, 111, 113, 113, 136, 139, 145, 193, 224, 224, 229, 235, 300], "ζ = 1/4*": [12, 26, 37, 41, 49, 51, 60, 62, 66, 69, 76, 79, 89, 91, 98, 100, 101, 106, 107, 116, 121, 135, 146, 149, 177, 225, 226, 231, 235, 299], "ζ = 1/2": [30, 35, 44, 44, 54, 58, 63, 64, 65, 66, 82, 83, 83, 94, 96, 101, 103, 104, 109, 117, 124, 133, 141, 153, 173, 225, 227, 234, 236, 298]}, "(ζ, ζ, 0)": {"ζ = 0": [0, 0, 0, 24, 48, 52, 58, 58, 59, 68, 77, 77, 83, 96, 97, 103, 103, 108, 111, 113, 113, 136, 139, 145, 193, 224, 224, 229, 235, 300], "ζ = 1/3*": [36, 36, 46, 51, 55, 55, 65, 65, 69, 76, 76, 78, 83, 83, 98, 101, 101, 104, 109, 109, 131, 140, 140, 142, 179, 225, 225, 236, 236, 298], "ζ = 1/2": [30, 35, 44, 44, 54, 58, 63, 64, 65, 66, 82, 83, 83, 94, 96, 101, 103, 104, 109, 117, 124, 133, 141, 153, 173, 225, 227, 234, 236, 298]}, "(0, 0, ζ)": {"ζ = 0": [0, 0, 0, 24, 48, 52, 52, 58, 58, 59, 77, 77, 83, 83, 96, 103, 103, 108, 111, 111, 113, 113, 136, 142, 195, 224, 224, 229, 229, 300], "ζ = 1/4*": [12, 12, 24, 40, 52, 61, 61, 62, 67, 67, 76, 76, 86, 86, 95, 102, 102, 106, 112, 112, 122, 122, 134, 144, 197, 224, 224, 229, 229, 300], "ζ = 1/2": [17, 17, 34, 46, 61, 64, 70, 70, 72, 72, 77, 77, 88, 88, 93, 100, 100, 104, 117, 117, 126, 126, 133, 146, 200, 224, 224, 229, 229, 299]}}, "density_of_states": {"bin_width_cm-1": 20, "percent_of_modes": [1, 7, 14, 18, 13, 15, 9, 4, 3, 1, 0, 13, 0, 0, 3]}, "mean_frequency_cm-1": 114, "mean_frequency_by_element_cm-1": {"Ge": 186, "As": 106, "Te": 92}, "debye_temperature_of_the_mean_frequency_K": 218, "widest_gap_cm-1": 62, "branch_groups": [{"branches": 24, "range_cm-1": [0, 153], "kinetic_energy_percent": {"Te": 69, "As": 23}}, {"branches": 1, "range_cm-1": [172, 200], "kinetic_energy_percent": {"Te": 42, "As": 31, "Ge": 27}}, {"branches": 4, "range_cm-1": [224, 236], "kinetic_energy_percent": {"Ge": 70, "Te": 26}}, {"branches": 1, "range_cm-1": [298, 300], "kinetic_energy_percent": {"Ge": 98}}], "zero_point_energy_meV_per_atom": 21.1, "vibrational_free_energy_meV_per_atom": {"50 K": 19, "100 K": 12, "200 K": -18, "298 K": -59, "600 K": -229, "1000 K": -514}, "vibrational_entropy_J_per_K_mol_atoms": {"50 K": 8.9, "100 K": 20.3, "200 K": 35.4, "298 K": 44.8, "600 K": 62.0, "1000 K": 74.6}, "isochoric_heat_capacity_J_per_K_mol_atoms": {"50 K": 12.9, "100 K": 19.6, "200 K": 23.2, "298 K": 24.1, "600 K": 24.7, "1000 K": 24.9}, "isochoric_specific_heat_at_298_K_J_per_g_K": 0.227, "mean_on_site_force_constant_N_per_m": {"Ge": 181, "As": 59, "Te": 81}, "rms_displacement_along_one_axis_at_298_K_Å": {"Ge": 0.133, "As": 0.164, "Te": 0.138}, "rms_displacement_along_one_axis_at_0_K_Å": {"Ge": 0.045, "As": 0.054, "Te": 0.044}, "rms_displacement_by_axis_at_298_K_Å": {"Ge": {"c": 0.148, "perpendicular to c": 0.124}, "As": {"c": 0.184, "perpendicular to c": 0.153}, "Te": {"c": 0.146, "perpendicular to c": 0.134}}}, "ground_state": {"method": "r²SCAN+rVV10", "program": "dft", "energy_above_hull_meV_per_atom": 15, "magnetic_order": "none"}, "notes_on_the_results": {"notes": ["The optical frequencies at Γ are without the shift of the longitudinal modes, which takes none above the highest.", "The zone's boundary is listed only where a wave doubles the cell. The softest mode there has 69% of its kinetic energy on Te, 18% on As and 13% on Ge, and moves the atoms mostly perpendicular to c. As moves furthest.", "The remaining notes are on the crystal's structure and ground state.", "In r²SCAN+rVV10, a gap as narrow as this crystal's is often half the real one, or less."]}, "run_times": {"this_property": ["r²SCAN+rVV10 single point (10 atoms, 192 k-points): 23 s on 4 vCPUs (AMD EPYC).", "r²SCAN+rVV10 single point, 30 runs: from 20 s (10 atoms, 192 k-points) to 60 s (20 atoms, 96 k-points) on 16 vCPUs, summing to 23 min.", "r²SCAN DFPT permittivity and Born charges with their ground state (10 atoms, 150 k-points, further k-points of its own for the field's response): 86 s on 16 vCPUs (AMD EPYC).", "phonopy, phonon spectrum and thermal properties from given force constants (10 atoms): 2 s on 4 vCPUs (AMD EPYC).", "phonopy, phonon density of states from given force constants (10 atoms): 1 s on 4 vCPUs (AMD EPYC).", "phonopy, phonon dispersion from given force constants (10 atoms): 2 s on 4 vCPUs (AMD EPYC).", "Together these used 6.5 vCPU-hours."]}}